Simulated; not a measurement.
{"reaction": "MoH2Cl2 + H2 → MoH3Cl + HCl", "what": "Hydrogenolysis in the gas: one H of H2 takes the place of Cl on Mo, and that leaves with the other.", "about": "One reaction of two uncharged molecules in the gas. The first is a precursor for atomic layer or chemical vapour deposition, a fragment of one or the product of its earlier exchanges, and the other a co-reactant, etchant, by-product or radical that it may meet. Such reactions run where doses overlap, and are only analogues of those on a surface. The reaction was listed by rule, so the same pair may react faster in another way, and its molecules may never have been made. Each is taken as a monomer, though some, such as BH3 and many of Al's, dimerise. Formulas show which atoms are joined, and no multiple bonds.", "method": {"program": "PySCF 2.15.1, in Gaussian basis sets with density fitting. Elements beyond Kr have scalar-relativistic core potentials, and lighter ones no relativity.", "search": "The learned potential OrbMol-v2 searched each molecule's shapes, conformers and spins. It sought the path from random guesses with the bonds half made, and by drawing the free molecules together, and followed each saddle down on both sides. Isomers of one complex are taken to interconvert freely.", "structures": "The lowest few forms of each molecule and the lowest path's saddles were relaxed in ωB97X-D3(BJ), in def2-TZVP with def2-SVP on C and H. So were that path's intermediates, and the reactants' complex and the deepest one where the potential binds them by over 34 kJ/mol, in one whole spin. That functional also gave the harmonic vibrations (by finite differences), the dipoles, the Mayer bond orders and the Hirshfeld charges, whose free atoms are spherical, spin-restricted Hartree–Fock ones.", "energies": "Single points on those structures in def2-TZVPD, with no counterpoise correction. ωB97M-V is the main method, and each molecule has the spin that is lowest in it. Open shells are unrestricted, and so is a singlet saddle, pair's complex or molecule with a partly filled d shell, where ωB97X-D3(BJ) finds that lower. Those states were tested for stability only in that functional, from which the others start. The d⁰ molecules of Cr, Ru and Os were tested too, unless a doubt says otherwise, but are taken as open shells only where all four functionals prefer that by 8 kJ/mol or more, since exact exchange favours it. Other singlet molecules are restricted and untested. r²SCAN has no exact exchange, and usually puts barriers too low. Spin–orbit coupling is left out, but for the levels of free O, OH and halogen atoms, which are from separate first-order PBE0 runs in our DFT code.", "CCSD(T)": "On restricted Hartree–Fock orbitals with a frozen core, in def2-TZVPP, plus MP2's change on going to def2-QZVPP. It isn't extrapolated to a complete basis. Transition metals' outer s and p shells, and the d shells of Ga to Br and In to I, are correlated in these valence bases with no counterpoise correction, which overbinds their saddles and complexes (by up to 26 kJ/mol, or 39%, in a few tests in MP2).", "thermal_terms": "Ideal gases at 1 bar, of rigid rotors with unscaled harmonic vibrations, each in one conformer. The entropy of modes under about 100 cm⁻¹ is damped by Grimme's formula. All the methods share these terms.", "rates": "Transition-state theory from the free reactants over each saddle, with Eckart's tunnelling. That is in series with their meeting, as hard spheres 5 Å across, and with the products' parting, by detailed balance with such a meeting (or for a single product, with its falling apart at kT/h). They're forward rates, in the limit of high pressure, with any complex in a steady state. An error of 10 kJ/mol changes one eightfold at 300 °C. The shared entropies' error can be tenfold too, and isn't in the spread."}, "known_errors": ["Against measurements on small molecules, ωB97M-V missed three of our five marks. Its reaction enthalpies are off by 7 kJ/mol on average (8%) in 27 cases with no transition metal, which passed, and by 20 (24%) in 14 with one, which missed. Its 16 rates of abstraction are off threefold on average, which passed. Its 12 other rates are off twentyfold, and their changes between like cases by 106%, which missed. The worst are its only two of transition metals: Ti(NMe2)4 with NH3 is ten million times too slow, for no known reason, and Fe(CO)4 with H2, which changes spin, 20,000 times too fast. Its 20 activation energies are off by 7 kJ/mol (42%), which missed. In that order CCSD(T), which lacks that Ti case, is off by 6%, 16%, elevenfold, eightfold and 21%. Four more cases have no calculated rate. Nearly all the rates are of silanes and germanes, and none is of Mo, W, Ru, Rh or Ir, nor of an exchange between centres, a silylation, an addition to an oxo or a transfer of O.", "In 47 random cases with a rate, most of them small, a separate search from other random starts gave one over ten times higher in 1 (2%), by 300,000 times, and over ten times lower in 2.", "DFT refines only the potential's lowest saddle for a stage, unless that fails. "], "molecules": {"MoH2Cl2": {"spin": "triplet", "other_spins_over_it_kJ_mol": {"singlet, as one determinant that mixes spins (⟨S²⟩ is 0.92 in ωB97M-V), so the pure spin's gap can be twice this": {"ωB97M-V": 34.5, "PW6B95-D3(BJ)": 32.8, "PBE0-D3(BJ)": 35.4, "r²SCAN-D4": 39.8}}, "reacting_bonds": ["Mo–Cl 2.23 Å, order 1.09"], "charges_e": ["Mo +0.56"], "dipole_D": 0.39, "symmetry_number": 2}, "H2": {"spin": "singlet", "reacting_bonds": ["H–H 0.76 Å, order 1.00"], "dipole_D": 0.0, "symmetry_number": 2}, "MoH3Cl": {"spin": "triplet", "other_spins_over_it_kJ_mol": {"singlet, as one determinant that mixes spins (⟨S²⟩ is 1.00 in ωB97M-V), so the pure spin's gap can be twice this": {"ωB97M-V": 42.6, "PW6B95-D3(BJ)": 40.9, "PBE0-D3(BJ)": 44.8, "r²SCAN-D4": 52.2}}, "reacting_bonds": ["Mo–H 1.68 Å, order 0.98"], "charges_e": ["Mo +0.55"], "dipole_D": 1.0, "symmetry_number": 3}, "HCl": {"spin": "singlet", "reacting_bonds": ["H–Cl 1.28 Å, order 0.99"], "dipole_D": 1.26, "symmetry_number": 1}}, "reaction_enthalpy_at_298_K_kJ_mol": {"ωB97M-V": 136.7, "PW6B95-D3(BJ)": 144.4, "PBE0-D3(BJ)": 138.9, "r²SCAN-D4": 147.4, "CCSD(T)": 143.3, "range": "10.7 kJ/mol, 8% of their mean size", "signs": "agree"}, "of_which_zero_point_kJ_mol": 4.6, "reaction_entropy_at_298_K_J_mol_K": 16.1, "ωB97M-V_reaction_free_energy_at_1_bar_kJ_mol": {"100 °C": 130.6, "200 °C": 129.1, "300 °C": 127.7, "400 °C": 126.3}, "paths": [{"whole_spin": "triplet", "tries": 64, "path": "The lowest found. A lower one may exist.", "stages": [{"no_barrier": "On the potential the free products can fall together into the reactants' complex with no barrier. ωB97X-D3(BJ) single points at 20 places on that approach, from +1 to -151 kJ/mol over those molecules in their lowest spins, show none over 4 kJ/mol, though one between two of them wouldn't show, and that functional and basis tend to bind more than ωB97M-V does."}], "lowest_complexes_found": [{"what": "the products' complex", "enthalpy_over_the_free_reactants_at_298_K_kJ_mol": {"ωB97M-V": 99.6, "PW6B95-D3(BJ)": 106.3, "PBE0-D3(BJ)": 97.5, "r²SCAN-D4": 106.0, "range": "8.8 kJ/mol, 9% of their mean size", "signs": "agree"}, "entropy_at_298_K_J_mol_K": -105.5, "parting": ["Mo–Cl 2.61 Å, order 0.36", "H–H 2.88 Å, order 0.00"], "forming": ["Mo–H 1.68 Å, order 0.98", "H–Cl 1.29 Å, order 0.95"], "charge_on_the_first_reactants_atoms_e": -0.03, "spin_on_them": 1.98}]}], "rates": {"no_saddle": "The methods enter only by the reaction's free energy, so their agreement says nothing of the rate's error.", "°C": [100, 200, 300, 400], "log10_rate_constant_cm3_per_molecule_and_s": {"ωB97M-V": [-27.7, -23.6, -20.9, -19.1], "PW6B95-D3(BJ)": [-28.7, -24.4, -21.6, -19.7], "PBE0-D3(BJ)": [-28.0, -23.8, -21.1, -19.2], "r²SCAN-D4": [-29.2, -24.8, -21.9, -19.9], "CCSD(T)": [-28.6, -24.3, -21.5, -19.6], "range": [1.5, 1.2, 1.0, 0.8]}, "ωB97M-V_log10_chance_per_collision": [-18.9, -14.8, -12.2, -10.4], "ωB97M-V_limited_at_300_°C_by": "the products' parting, so this is only a ceiling, and the need to line up can make the real rate far lower"}, "run_times": ["search over shapes, conformers and spins, with the learned potential OrbMol-v2, 4 runs (2 to 5 atoms): 10 to 18 s each on 4 vCPUs (AMD EPYC, Intel Xeon).", "ωB97X-D3(BJ) relaxations and vibrations, and single points in four functionals, in PySCF, 2 runs (5 atoms): 514 to 690 s each on 16 vCPUs (AMD EPYC).", "ωB97X-D3(BJ) relaxations and vibrations, and single points in four functionals, in PySCF, 2 runs (2 atoms): 8 s each on 4 vCPUs (AMD EPYC).", "search for a reaction's path, with the learned potential OrbMol-v2 (7 atoms): 141 s on 16 vCPUs (AMD EPYC).", "ωB97X-D3(BJ) single points along a path, in PySCF (7 atoms): 440 s on 4 vCPUs (AMD EPYC).", "ωB97X-D3(BJ) relaxation of a complex, its vibrations, and single points in four functionals, in PySCF (7 atoms): 364 s on 4 vCPUs (AMD EPYC).", "CCSD(T) in a triple-zeta basis, and MP2 in that and a quadruple-zeta one, in PySCF (5 atoms): 526 s on 8 vCPUs (AMD EPYC).", "CCSD(T) in a triple-zeta basis, and MP2 in that and a quadruple-zeta one, in PySCF, 3 runs (2 to 5 atoms): 4 to 360 s each on 4 vCPUs (AMD EPYC)."]}